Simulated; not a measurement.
{"material": "Cmme Pb₂OClF(010) on C2/m Sb₂AsS₂(20-1)", "family": "junctions of semiconductors and insulators", "design": {"substrate": "Sb2AsS2", "film": "Pb2OClF", "fit": 1}, "method": "One abrupt interface between two stoichiometric slabs in vacuum, at 0 K, with the film strained to the substrate. Indices are on the axes of each space group's standard setting. Each crystal was relaxed beforehand in r²SCAN+rVV10 in VASP. The learned potential PET-MAD ranked its faces and endings, and with D3 chose the arrangement, and but for magnetic metals and some other magnets set the film's thinning and inner displacements and each slab's far face, which DFT holds as they are. r²SCAN+rVV10 in our DFT code (PAW, 480 eV, dipole correction) relaxed up to 6 Å on each side of the interface, and the same atoms of each slab alone, for up to three pairs of endings. The values are those of the pair with the highest work of separation less the cost of its two cuts, which is the potential's less what the bare slabs gain in DFT. Band edges are those of the unstrained bulk crystals in HSE06, plus any spin–orbit shift from r²SCAN in VASP, lined up by the atoms' potentials in each slab's middle, and followed to the interface along any field there.", "check_against_measurements": {"summary": "The valence offsets were compared with published measurements on 103 pairs, whatever face was measured, and the conduction offsets on 40, many of them derived from measured gaps. They were 0.91 and 0.93 eV off (root mean square). Half of the valence offsets were within 0.38 eV, but 19 missed by over 1 eV, and the worst by 3.9 eV. Sorted afterwards, those with a face that is said to be made neutral by a partly filled plane, or with a warning of a field, did no better than predicting no change, and those with a gap of over 6 eV were about 1.2 eV off. The work and the dipole are unchecked. About a fifth of the library was added after this comparison: most of its magnets, ordered alloys and semimetals, every crystal of over 24 atoms, and those with Pr, Nd or a noble gas.", "properties": {"valence offset": {"bar": "missed, with a mean error in a change of 0.92 eV, against a bar of 0.35 and 1.76 for predicting no change", "least_change_taken_as_resolved": "0.95 eV"}, "conduction offset": {"bar": "missed, with a mean error in a change of 0.70 eV, against a bar of 0.35 and 1.42 for predicting no change", "least_change_taken_as_resolved": "0.95 eV"}}}, "known_limit": "Our DFT code often warns that a k-mesh, which is shifted off Γ, lacks the crystal's symmetry. For 107 bulk crystals with that warning, the HSE06 gaps were within 0.1 eV of VASP's. Its effect on the slabs is untested.", "warnings": ["Nothing tests how far the two crystals would react in time, or whether this interface could be grown. Other faces, endings or oxygen contents can give very different values."], "caution": "Some of these results are doubtful; see the notes after them.", "substrate": {"formula": "Sb2AsS2", "space_group": "C2/m", "lattice_lengths_A": [10.871, 3.943, 12.561], "face": "(20-1)", "cells_in_the_ending": 1, "outer_planes_before_relaxing": "Sb₂AsS, S at 0.5 Å, SbAsS₂ at 2.6 Å, Sb at 2.9 Å", "on_the_relaxed_bare_face": "each element's outermost atom lies at a depth of 0.0 Å for Sb, 0.2 Å for S and 0.2 Å for As", "hse06_gap_eV": 0.61, "r2scan_rvv10_gap_without_spin_orbit_coupling_eV": 0.35, "spin_orbit_coupling_included": true, "bare_ionisation_energy_eV": 4.52, "bare_electron_affinity_eV": 3.92}, "film": {"formula": "Pb2OClF", "space_group": "Cmme", "lattice_lengths_A": [5.727, 12.467, 5.735], "face": "(010)", "cells_in_the_ending": 1, "outer_planes_before_relaxing": "Cl, Pb₂ at 1.8 Å (the cut goes through a plane of Cl₂, and leaves it partly filled, with Cl)", "on_the_relaxed_bare_face": "each element's outermost atom lies at a depth of 0.0 Å for Cl, 1.4 Å for Pb, 2.7 Å for O and 2.7 Å for F", "note": "The lattice lengths are the unstrained crystal's, and the bare levels the strained film's.", "hse06_gap_eV": 3.34, "r2scan_rvv10_gap_without_spin_orbit_coupling_eV": 2.87, "spin_orbit_coupling_included": true, "bare_ionisation_energy_eV": 7.15, "bare_electron_affinity_eV": 3.82}, "fit": "4 cells of Pb₂OClF(010) on 3 of Sb₂AsS₂(20-1), with [001] along [010], in 135.3 Å² and 270 atoms; the film is strained by +3.1% and −0.1% in the plane and −1.0% along its normal", "values": {"valence_offset_eV": -2.71, "conduction_offset_eV": 0.02, "work_of_separation_J_per_m2": 0.25, "shortest_distance_across_A": 3.1, "interface_dipole_eV": -0.08, "alignment": "between types I and II, as the two conduction edges are nearly level"}, "standard_errors": {}, "definitions": {"valence_offset_eV": "The film's valence edge less the substrate's.", "conduction_offset_eV": "The film's conduction edge less the substrate's.", "work_of_separation_J_per_m2": "The energy to part the interface into two relaxed slabs, with the film still strained.", "shortest_distance_across_A": "The shortest distance between an atom of the substrate and one of the film.", "interface_dipole_eV": "How far joining raises the film's levels against the substrate's, from where a common vacuum level puts them."}, "search": ["the learned potential PET-MAD, with D3's dispersion, relaxed 32 placings, and has a work of separation of 0.24 J/m² for this one", "Sb₂AsS₂ ends, before relaxing and in one cell of its face, in Sb₂AsS, S at 0.5 Å, SbAsS₂ at 2.6 Å, Sb at 2.9 Å", "Pb₂OClF ends, before relaxing and in one cell of its face, in Cl, Pb₂ at 1.8 Å (the cut goes through a plane of Cl₂, and leaves it partly filled, with Cl)"], "other_endings": [], "bonding": "shortest distance across 3.10 Å (Cl–Sb, the film's atom first); contacts within 1.17 times their covalent radii and 0.7 Å of both atoms' shortest: none", "structure": {"cell_A": [[-11.83, 0.0, 0.0], [-5.915, -11.437, 0.0], [0.0, 0.0, 60.48]], "symbols": "Sb S As Sb S S Sb As S Sb Sb S As Sb S S Sb As S Sb Sb S As Sb S S Sb As S Sb Sb S As Sb S S Sb As S Sb Sb S As Sb S S Sb As S Sb Sb S As Sb S S Sb As S Sb Sb S As Sb S S Sb As S Sb Sb S As Sb S S Sb As S Sb Sb S As Sb S S Sb As S Sb Sb S As Sb S S Sb As S Sb Sb S As Sb S S Sb As S Sb Sb S As Sb S S Sb As S Sb Sb S As Sb S S Sb As S Sb Sb S As Sb S S Sb As S Sb Sb S As Sb S S Sb As S Sb Cl Pb Pb O O F F Pb Pb Cl Cl Pb Pb O O F F Pb Pb Cl Cl Pb Pb O O F F Pb Pb Cl Cl Pb Pb O O F F Pb Pb Cl Cl Pb Pb O O F F Pb Pb Cl Cl Pb Pb O O F F Pb Pb Cl Cl Pb Pb O O F F Pb Pb Cl Cl Pb Pb O O F F Pb Pb Cl Cl Pb Pb O O F F Pb Pb Cl Cl Pb Pb O O F F Pb Pb Cl Cl Pb Pb O O F F Pb Pb Cl Cl Pb Pb O O F F Pb Pb Cl", "substrate_atoms": 150, "positions_from_the_learned_potential_A": [[-11.84, -8.2, 7.76], [-13.8, -11.09, 7.94], [-13.81, -6.39, 7.96], [-1.97, -1.64, 7.96], [-11.83, -3.49, 8.2], [-11.83, -8.93, 10.11], [-13.8, -10.78, 10.35], [-13.81, -6.03, 10.36], [-1.97, -1.34, 10.38], [-11.84, -4.21, 10.58], [-13.8, -8.1, 13.13], [-11.83, -11.0, 13.37], [-11.83, -6.28, 13.39], [-11.83, -1.57, 13.39], [-1.97, -3.41, 13.65], [-13.8, -8.81, 15.53], [-11.83, -10.66, 15.79], [-11.83, -5.95, 15.8], [-11.83, -1.23, 15.81], [-13.8, -4.12, 16.05], [-11.83, -7.99, 18.57], [-13.8, -10.88, 18.81], [-13.8, -6.17, 18.82], [-1.97, -1.45, 18.83], [-11.83, -3.3, 19.09], [-11.83, -8.7, 20.97], [-13.8, -10.55, 21.23], [-13.8, -5.83, 21.24], [-1.97, -1.12, 21.25], [-11.83, -4.01, 21.49], [-13.8, -7.88, 24.0], [-11.83, -10.77, 24.24], [-11.83, -6.05, 24.25], [-11.83, -1.34, 24.26], [-1.97, -3.19, 24.52], [-13.8, -8.59, 26.4], [-11.83, -10.43, 26.66], [-11.83, -5.72, 26.67], [-11.83, -1.0, 26.68], [-13.8, -3.9, 26.92], [-11.83, -7.75, 29.52], [-13.79, -10.63, 29.67], [-13.8, -5.93, 29.72], [-1.96, -1.21, 29.68], [-11.83, -3.05, 29.87], [-11.83, -8.47, 31.92], [-13.8, -10.33, 32.09], [-13.79, -5.58, 32.12], [-1.95, -0.88, 32.1], [-11.84, -3.71, 32.28], [-7.89, -8.2, 7.76], [-9.86, -11.09, 7.94], [-9.86, -6.39, 7.96], [-9.86, -1.64, 7.96], [-7.89, -3.49, 8.2], [-7.89, -8.93, 10.11], [-9.86, -10.78, 10.35], [-9.86, -6.03, 10.36], [-9.86, -1.34, 10.38], [-7.89, -4.21, 10.58], [-9.86, -8.1, 13.13], [-7.89, -11.0, 13.37], [-7.89, -6.28, 13.39], [-7.89, -1.57, 13.39], [-9.86, -3.41, 13.65], [-9.86, -8.81, 15.53], [-7.89, -10.66, 15.79], [-7.89, -5.95, 15.8], [-7.89, -1.23, 15.81], [-9.86, -4.12, 16.05], [-7.89, -7.99, 18.57], [-9.86, -10.88, 18.81], [-9.86, -6.17, 18.82], [-9.86, -1.45, 18.83], [-7.89, -3.3, 19.09], [-7.89, -8.7, 20.97], [-9.86, -10.55, 21.23], [-9.86, -5.83, 21.24], [-9.86, -1.12, 21.25], [-7.89, -4.01, 21.49], [-9.86, -7.88, 24.0], [-7.89, -10.77, 24.24], [-7.89, -6.05, 24.25], [-7.89, -1.34, 24.26], [-9.86, -3.19, 24.52], [-9.86, -8.59, 26.4], [-7.89, -10.43, 26.66], [-7.89, -5.72, 26.67], [-7.89, -1.0, 26.68], [-9.86, -3.9, 26.92], [-7.9, -7.76, 29.47], [-9.87, -10.63, 29.68], [-9.86, -5.93, 29.74], [-9.87, -1.22, 29.69], [-7.89, -3.06, 29.92], [-7.91, -8.47, 31.86], [-9.87, -10.32, 32.1], [-9.86, -5.54, 32.14], [-9.87, -0.9, 32.11], [-7.84, -3.76, 32.28], [-15.78, -8.2, 7.76], [-5.92, -11.09, 7.94], [-5.92, -6.39, 7.96], [-5.91, -1.64, 7.96], [-3.94, -3.49, 8.2], [-15.77, -8.93, 10.11], [-5.92, -10.78, 10.35], [-5.92, -6.03, 10.36], [-5.91, -1.34, 10.38], [-3.95, -4.21, 10.58], [-5.92, -8.1, 13.13], [-15.77, -11.0, 13.37], [-3.94, -6.28, 13.39], [-3.94, -1.57, 13.39], [-5.92, -3.41, 13.65], [-5.92, -8.81, 15.53], [-15.77, -10.66, 15.79], [-3.94, -5.95, 15.8], [-3.94, -1.23, 15.81], [-5.92, -4.12, 16.05], [-15.77, -7.99, 18.57], [-5.92, -10.88, 18.81], [-5.92, -6.17, 18.82], [-5.92, -1.45, 18.83], [-3.94, -3.3, 19.09], [-15.77, -8.7, 20.97], [-5.92, -10.55, 21.23], [-5.92, -5.83, 21.24], [-5.92, -1.12, 21.25], [-3.94, -4.01, 21.49], [-5.92, -7.88, 24.0], [-15.77, -10.77, 24.24], [-3.94, -6.05, 24.25], [-3.94, -1.34, 24.26], [-5.92, -3.19, 24.52], [-5.92, -8.59, 26.4], [-15.77, -10.43, 26.66], [-3.94, -5.72, 26.67], [-3.94, -1.0, 26.68], [-5.92, -3.9, 26.92], [-15.76, -7.76, 29.46], [-5.92, -10.64, 29.56], [-5.91, -5.95, 29.63], [-5.92, -1.18, 29.69], [-3.94, -3.06, 29.95], [-15.75, -8.46, 31.85], [-5.92, -10.33, 31.99], [-5.92, -5.63, 32.03], [-5.91, -0.86, 32.11], [-3.97, -3.8, 32.29], [-15.46, -10.62, 52.72], [-9.41, -2.04, 51.23], [-11.99, -10.62, 51.3], [-4.9, -0.64, 49.98], [-4.9, -3.45, 49.98], [-7.85, -0.66, 49.95], [-7.85, -3.43, 49.95], [-6.19, -2.05, 48.67], [-15.41, -10.62, 48.72], [-9.48, -2.05, 46.86], [-12.05, -10.63, 46.85], [-15.38, -10.64, 45.05], [-6.16, -2.04, 45.05], [-4.85, -3.48, 43.77], [-4.85, -0.62, 43.77], [-7.81, -3.48, 43.77], [-7.81, -0.62, 43.77], [-12.07, -10.62, 42.49], [-9.46, -2.06, 42.49], [-15.4, -10.63, 40.69], [-6.13, -2.05, 40.68], [-9.41, -2.04, 38.91], [-12.03, -10.63, 38.86], [-4.78, -0.64, 37.6], [-4.78, -3.45, 37.6], [-7.78, -0.65, 37.57], [-7.77, -3.42, 37.59], [-6.18, -2.05, 36.32], [-9.5, -4.91, 36.31], [-12.04, -10.59, 34.97], [-9.55, -10.62, 52.72], [-3.49, -2.04, 51.23], [-6.08, -10.62, 51.3], [-10.82, -0.64, 49.98], [-10.81, -3.45, 49.98], [-1.94, -0.66, 49.95], [-1.94, -3.43, 49.95], [-12.1, -2.05, 48.67], [-9.49, -10.62, 48.72], [-3.57, -2.05, 46.86], [-6.13, -10.63, 46.85], [-9.46, -10.64, 45.05], [-12.07, -2.04, 45.05], [-10.76, -3.48, 43.77], [-10.77, -0.62, 43.77], [-1.89, -3.48, 43.77], [-1.89, -0.62, 43.77], [-6.16, -10.62, 42.49], [-3.55, -2.06, 42.49], [-9.48, -10.63, 40.69], [-12.05, -2.05, 40.68], [-3.5, -2.05, 38.92], [-6.1, -10.62, 38.85], [-10.69, -0.64, 37.58], [-10.7, -3.45, 37.6], [-1.84, -0.68, 37.61], [-1.86, -3.44, 37.59], [-12.1, -2.05, 36.33], [-3.58, -4.91, 36.31], [-6.22, -10.63, 35.05], [-3.63, -4.91, 52.72], [-15.32, -7.76, 51.23], [-11.99, -4.9, 51.3], [-10.82, -6.36, 49.98], [-10.81, -9.17, 49.98], [-13.77, -6.38, 49.95], [-13.77, -9.15, 49.95], [-12.1, -7.77, 48.67], [-3.58, -4.91, 48.72], [-15.4, -7.77, 46.86], [-12.05, -4.91, 46.85], [-3.54, -4.92, 45.05], [-12.07, -7.76, 45.05], [-10.76, -9.2, 43.77], [-10.77, -6.34, 43.77], [-13.72, -9.2, 43.77], [-13.72, -6.34, 43.77], [-12.07, -4.9, 42.49], [-15.38, -7.78, 42.49], [-3.57, -4.91, 40.69], [-12.05, -7.77, 40.68], [-15.33, -7.77, 38.91], [-12.02, -4.91, 38.86], [-10.69, -6.36, 37.6], [-10.7, -9.18, 37.61], [-13.69, -6.39, 37.6], [-13.69, -9.17, 37.59], [-12.1, -7.77, 36.33], [-15.41, -10.62, 36.29], [-12.11, -4.95, 35.05], [-9.55, -4.91, 52.72], [-9.41, -7.76, 51.23], [-6.08, -4.9, 51.3], [-4.9, -6.36, 49.98], [-4.9, -9.17, 49.98], [-7.85, -6.38, 49.95], [-7.85, -9.15, 49.95], [-6.19, -7.77, 48.67], [-9.49, -4.91, 48.72], [-9.48, -7.77, 46.86], [-6.13, -4.91, 46.85], [-9.46, -4.92, 45.05], [-6.16, -7.76, 45.05], [-4.85, -9.2, 43.77], [-4.85, -6.34, 43.77], [-7.81, -9.2, 43.77], [-7.81, -6.34, 43.77], [-6.16, -4.9, 42.49], [-9.46, -7.78, 42.49], [-9.48, -4.91, 40.69], [-6.13, -7.77, 40.68], [-9.41, -7.76, 38.92], [-6.11, -4.9, 38.85], [-4.79, -6.36, 37.6], [-4.78, -9.17, 37.58], [-7.77, -6.38, 37.6], [-7.76, -9.14, 37.59], [-6.19, -7.76, 36.32], [-9.49, -10.63, 36.32], [-6.21, -4.88, 35.07]], "relaxed_positions_A": [[-11.84, -8.2, 7.76], [-13.8, -11.09, 7.94], [-13.81, -6.39, 7.96], [-1.97, -1.64, 7.96], [-11.83, -3.49, 8.2], [-11.83, -8.93, 10.11], [-13.8, -10.78, 10.35], [-13.81, -6.03, 10.36], [-1.97, -1.34, 10.38], [-11.84, -4.21, 10.58], [-13.8, -8.1, 13.13], [-11.83, -11.0, 13.37], [-11.83, -6.28, 13.39], [-11.83, -1.57, 13.39], [-1.97, -3.41, 13.65], [-13.8, -8.81, 15.53], [-11.83, -10.66, 15.79], [-11.83, -5.95, 15.8], [-11.83, -1.23, 15.81], [-13.8, -4.12, 16.05], [-11.83, -7.99, 18.57], [-13.8, -10.88, 18.81], [-13.8, -6.17, 18.82], [-1.97, -1.45, 18.83], [-11.83, -3.3, 19.09], [-11.83, -8.7, 20.97], [-13.8, -10.55, 21.23], [-13.8, -5.83, 21.24], [-1.97, -1.12, 21.25], [-11.83, -4.01, 21.49], [-13.8, -7.88, 24.0], [-11.83, -10.77, 24.24], [-11.83, -6.05, 24.25], [-11.83, -1.34, 24.26], [-1.97, -3.19, 24.52], [-13.8, -8.59, 26.4], [-11.83, -10.43, 26.66], [-11.83, -5.72, 26.67], [-11.83, -1.0, 26.68], [-13.8, -3.9, 26.92], [-11.83, -7.73, 29.49], [-13.78, -10.64, 29.69], [-13.8, -5.9, 29.71], [-1.97, -1.2, 29.71], [-11.83, -3.05, 29.91], [-11.83, -8.46, 31.89], [-13.8, -10.31, 32.1], [-13.78, -5.6, 32.12], [-1.96, -0.87, 32.13], [-11.84, -3.73, 32.3], [-7.89, -8.2, 7.76], [-9.86, -11.09, 7.94], [-9.86, -6.39, 7.96], [-9.86, -1.64, 7.96], [-7.89, -3.49, 8.2], [-7.89, -8.93, 10.11], [-9.86, -10.78, 10.35], [-9.86, -6.03, 10.36], [-9.86, -1.34, 10.38], [-7.89, -4.21, 10.58], [-9.86, -8.1, 13.13], [-7.89, -11.0, 13.37], [-7.89, -6.28, 13.39], [-7.89, -1.57, 13.39], [-9.86, -3.41, 13.65], [-9.86, -8.81, 15.53], [-7.89, -10.66, 15.79], [-7.89, -5.95, 15.8], [-7.89, -1.23, 15.81], [-9.86, -4.12, 16.05], [-7.89, -7.99, 18.57], [-9.86, -10.88, 18.81], [-9.86, -6.17, 18.82], [-9.86, -1.45, 18.83], [-7.89, -3.3, 19.09], [-7.89, -8.7, 20.97], [-9.86, -10.55, 21.23], [-9.86, -5.83, 21.24], [-9.86, -1.12, 21.25], [-7.89, -4.01, 21.49], [-9.86, -7.88, 24.0], [-7.89, -10.77, 24.24], [-7.89, -6.05, 24.25], [-7.89, -1.34, 24.26], [-9.86, -3.19, 24.52], [-9.86, -8.59, 26.4], [-7.89, -10.43, 26.66], [-7.89, -5.72, 26.67], [-7.89, -1.0, 26.68], [-9.86, -3.9, 26.92], [-7.9, -7.72, 29.46], [-9.87, -10.63, 29.71], [-9.86, -5.9, 29.75], [-9.86, -1.22, 29.71], [-7.89, -3.06, 29.97], [-7.91, -8.45, 31.85], [-9.87, -10.31, 32.12], [-9.87, -5.58, 32.16], [-9.87, -0.88, 32.13], [-7.86, -3.79, 32.32], [-15.78, -8.2, 7.76], [-5.92, -11.09, 7.94], [-5.92, -6.39, 7.96], [-5.91, -1.64, 7.96], [-3.94, -3.49, 8.2], [-15.77, -8.93, 10.11], [-5.92, -10.78, 10.35], [-5.92, -6.03, 10.36], [-5.91, -1.34, 10.38], [-3.95, -4.21, 10.58], [-5.92, -8.1, 13.13], [-15.77, -11.0, 13.37], [-3.94, -6.28, 13.39], [-3.94, -1.57, 13.39], [-5.92, -3.41, 13.65], [-5.92, -8.81, 15.53], [-15.77, -10.66, 15.79], [-3.94, -5.95, 15.8], [-3.94, -1.23, 15.81], [-5.92, -4.12, 16.05], [-15.77, -7.99, 18.57], [-5.92, -10.88, 18.81], [-5.92, -6.17, 18.82], [-5.92, -1.45, 18.83], [-3.94, -3.3, 19.09], [-15.77, -8.7, 20.97], [-5.92, -10.55, 21.23], [-5.92, -5.83, 21.24], [-5.92, -1.12, 21.25], [-3.94, -4.01, 21.49], [-5.92, -7.88, 24.0], [-15.77, -10.77, 24.24], [-3.94, -6.05, 24.25], [-3.94, -1.34, 24.26], [-5.92, -3.19, 24.52], [-5.92, -8.59, 26.4], [-15.77, -10.43, 26.66], [-3.94, -5.72, 26.67], [-3.94, -1.0, 26.68], [-5.92, -3.9, 26.92], [-15.76, -7.72, 29.44], [-5.92, -10.65, 29.59], [-5.91, -5.91, 29.65], [-5.92, -1.18, 29.71], [-3.94, -3.06, 30.0], [-15.75, -8.45, 31.83], [-5.93, -10.32, 32.01], [-5.92, -5.65, 32.06], [-5.92, -0.85, 32.12], [-3.96, -3.82, 32.33], [-15.47, -10.62, 52.7], [-9.41, -2.04, 51.22], [-12.0, -10.62, 51.28], [-4.91, -0.64, 49.97], [-4.9, -3.45, 49.97], [-7.86, -0.66, 49.94], [-7.86, -3.43, 49.94], [-6.19, -2.05, 48.66], [-15.41, -10.62, 48.7], [-9.49, -2.05, 46.84], [-12.05, -10.63, 46.84], [-15.38, -10.63, 45.03], [-6.16, -2.04, 45.03], [-4.85, -3.48, 43.76], [-4.86, -0.62, 43.75], [-7.81, -3.48, 43.75], [-7.81, -0.62, 43.76], [-12.08, -10.62, 42.48], [-9.47, -2.06, 42.48], [-15.4, -10.63, 40.67], [-6.14, -2.05, 40.67], [-9.41, -2.05, 38.89], [-12.02, -10.63, 38.83], [-4.77, -0.64, 37.59], [-4.77, -3.44, 37.59], [-7.78, -0.65, 37.57], [-7.77, -3.4, 37.58], [-6.18, -2.04, 36.31], [-9.5, -4.92, 36.3], [-12.05, -10.59, 35.01], [-9.55, -10.62, 52.7], [-3.5, -2.04, 51.22], [-6.08, -10.62, 51.28], [-10.82, -0.64, 49.97], [-10.82, -3.45, 49.97], [-1.94, -0.66, 49.94], [-1.94, -3.43, 49.94], [-12.11, -2.05, 48.66], [-9.5, -10.62, 48.7], [-3.57, -2.05, 46.84], [-6.14, -10.63, 46.84], [-9.47, -10.63, 45.03], [-12.08, -2.04, 45.03], [-10.77, -3.48, 43.76], [-10.77, -0.62, 43.75], [-1.9, -3.48, 43.75], [-1.9, -0.62, 43.76], [-6.16, -10.62, 42.48], [-3.55, -2.06, 42.48], [-9.49, -10.63, 40.67], [-12.05, -2.05, 40.67], [-3.5, -2.05, 38.9], [-6.1, -10.63, 38.82], [-10.68, -0.64, 37.58], [-10.69, -3.46, 37.59], [-1.85, -0.69, 37.6], [-1.86, -3.44, 37.59], [-12.1, -2.05, 36.32], [-3.58, -4.91, 36.3], [-6.24, -10.64, 35.12], [-3.64, -4.9, 52.7], [-15.33, -7.76, 51.22], [-12.0, -4.9, 51.28], [-10.82, -6.36, 49.97], [-10.82, -9.17, 49.97], [-13.77, -6.38, 49.94], [-13.77, -9.15, 49.94], [-12.11, -7.77, 48.66], [-3.58, -4.91, 48.7], [-15.4, -7.77, 46.84], [-12.05, -4.91, 46.84], [-3.55, -4.92, 45.03], [-12.08, -7.76, 45.03], [-10.77, -9.2, 43.76], [-10.77, -6.34, 43.75], [-13.73, -9.2, 43.75], [-13.73, -6.34, 43.76], [-12.08, -4.9, 42.48], [-15.38, -7.78, 42.48], [-3.57, -4.91, 40.67], [-12.05, -7.77, 40.67], [-15.33, -7.77, 38.9], [-12.02, -4.91, 38.83], [-10.68, -6.37, 37.6], [-10.68, -9.18, 37.6], [-13.7, -6.4, 37.6], [-13.7, -9.16, 37.59], [-12.11, -7.78, 36.32], [-15.41, -10.63, 36.29], [-12.13, -4.96, 35.12], [-9.55, -4.9, 52.7], [-9.41, -7.76, 51.22], [-6.08, -4.9, 51.28], [-4.91, -6.36, 49.97], [-4.9, -9.17, 49.97], [-7.86, -6.38, 49.94], [-7.86, -9.15, 49.94], [-6.19, -7.77, 48.66], [-9.5, -4.91, 48.7], [-9.49, -7.77, 46.84], [-6.14, -4.91, 46.84], [-9.47, -4.92, 45.03], [-6.16, -7.76, 45.03], [-4.85, -9.2, 43.76], [-4.86, -6.34, 43.75], [-7.81, -9.2, 43.75], [-7.81, -6.34, 43.76], [-6.16, -4.9, 42.48], [-9.47, -7.78, 42.48], [-9.49, -4.91, 40.67], [-6.14, -7.77, 40.67], [-9.41, -7.77, 38.9], [-6.11, -4.9, 38.82], [-4.77, -6.36, 37.6], [-4.76, -9.17, 37.58], [-7.78, -6.39, 37.59], [-7.76, -9.13, 37.6], [-6.19, -7.76, 36.33], [-9.5, -10.63, 36.3], [-6.23, -4.89, 35.15]], "largest_force_eV_per_A": 0.025}, "notes_on_the_results": {"warnings": ["Pb₂OClF's bare levels, and so the dipole, are those of its partly filled plane, and may be far from a real surface's. So may the line-up, where the crystals hardly bond."]}, "run_times": ["structure search with the learned potential PET-MAD and D3 (270 atoms): 734 s on 16 vCPUs (AMD EPYC).", "r²SCAN+rVV10 potentials and edges of a bulk crystal in our DFT code, 2 runs (10 atoms): 7 to 8 s each on 16 vCPUs (AMD EPYC).", "HSE06 band edges of a bulk crystal in our DFT code, 2 runs (10 atoms): 8 to 13 s each on 16 vCPUs (AMD EPYC).", "r²SCAN+rVV10 relaxation of a slab in our DFT code, 3 runs (120 to 270 atoms): 154 to 1,956 s each on 16 vCPUs (AMD EPYC, Intel Xeon).", "r²SCAN+rVV10 single point of a slab in our DFT code, 3 runs (120 to 270 atoms): 61 to 468 s each on 16 vCPUs (AMD EPYC)."]}